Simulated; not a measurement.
{"series": "Adsorption of the hydrides of C, N, O and F on β-Si₃N₄(0001) with 6.0 OH and 6.0 NH per nm²", "what_changes": "the element", "about": "These values are gathered from the members' own records, and the series may have further members that aren't given here. A pair of members is compared in the methods that have both. The methods disagree on it if two put it in opposite orders, each by more than any stated margin, and it's otherwise too close to tell if one is within that margin. Signs are counted likewise. A percentage is null where the mean size is within the margin. Agreement between methods doesn't show that they're right.", "quantities": [{"quantity": "adsorption energy, in eV", "methods_and_checks": ["Plane-wave PAW DFT, with one adsorbate in a periodic slab's cell. A learned potential proposed the poses, r²SCAN+rVV10 relaxed the best, and the other functionals took its lowest structure, which they relaxed again on metals and left as it was elsewhere, so another form may be lower in them. Each value is for the lowest structure found in which the adsorbate stays whole, counted from the clean slab and the free adsorbate, and is negative for binding. A member that reacted in every start, or in effect in its lowest structure, is missing. Reactions weren't searched for and no barrier was calculated, so a member with no remark on a lower product may be only metastable too. Members can also differ in their cell, as each one's coverage shows, and unlike surfaces in their slab's thickness and in how fully they're ended."], "members": [{"member": "CH4", "note": "0.7 per nm²; no bond to the surface; counted from a metastable form of the clean slab; its class is unchecked against measurements", "r²SCAN+rVV10": -0.17, "rev-vdW-DF2": -0.12, "RPBE-D3": -0.16, "HSE06-D3": -0.15, "ωB97M-V": -0.18}, {"member": "NH3", "note": "0.7 per nm²; hydrogen-bonded; counted from a metastable form of the clean slab; its class is unchecked against measurements", "r²SCAN+rVV10": -0.67, "rev-vdW-DF2": -0.66, "RPBE-D3": -0.62, "HSE06-D3": -0.67, "ωB97M-V": -0.59}, {"member": "H2O", "note": "0.7 per nm²; hydrogen-bonded; counted from a metastable form of the clean slab; its class is unchecked against measurements", "r²SCAN+rVV10": -0.63, "rev-vdW-DF2": -0.57, "RPBE-D3": -0.48, "HSE06-D3": -0.58, "ωB97M-V": -0.58}, {"member": "HF", "note": "0.7 per nm²; hydrogen-bonded; counted from a metastable form of the clean slab; its class is unchecked against measurements", "r²SCAN+rVV10": -0.58, "rev-vdW-DF2": -0.52, "RPBE-D3": -0.44, "HSE06-D3": -0.52, "ωB97M-V": -0.5}], "agreement": {"margin": 0.05, "all methods": {"on_each_member's_sign": {"agree": 4, "disagree": 0}, "on_each_pair's_order": {"agree": 4, "disagree": 0, "too_close_to_tell": 2}}, "rev-vdW-DF2 against r²SCAN+rVV10": {"on_each_member's_sign": {"agree": 4, "disagree": 0}, "on_each_pair's_order": {"agree": 4, "disagree": 0, "too_close_to_tell": 2}, "mean_difference": 0.045, "mean_absolute_difference_as_percent_of_the_mean_size": 8.8, "mean_absolute_difference_in_changes_between_members_as_percent_of_their_mean_size": 10.3}, "RPBE-D3 against r²SCAN+rVV10": {"on_each_member's_sign": {"agree": 4, "disagree": 0}, "on_each_pair's_order": {"agree": 4, "disagree": 0, "too_close_to_tell": 2}, "mean_difference": 0.0875, "mean_absolute_difference_as_percent_of_the_mean_size": 17.1, "mean_absolute_difference_in_changes_between_members_as_percent_of_their_mean_size": 32.9}, "HSE06-D3 against r²SCAN+rVV10": {"on_each_member's_sign": {"agree": 4, "disagree": 0}, "on_each_pair's_order": {"agree": 4, "disagree": 0, "too_close_to_tell": 2}, "mean_difference": 0.0325, "mean_absolute_difference_as_percent_of_the_mean_size": 6.3, "mean_absolute_difference_in_changes_between_members_as_percent_of_their_mean_size": 13.5}, "ωB97M-V against r²SCAN+rVV10": {"on_each_member's_sign": {"agree": 4, "disagree": 0}, "on_each_pair's_order": {"agree": 4, "disagree": 0, "too_close_to_tell": 2}, "mean_difference": 0.05, "mean_absolute_difference_as_percent_of_the_mean_size": 10.7, "mean_absolute_difference_in_changes_between_members_as_percent_of_their_mean_size": 19.4}}}]}